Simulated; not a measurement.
{"title": "Mg (adatom) + Ga (top layer) → Mg (top layer) + Ga (adatom), on GaN(10-10)", "sort": "incorporation of an adatom", "process": "epitaxy on GaN from the vapour, or its doping, pretreatment or contamination", "equation": "Mg (adatom) + Ga (top layer) → Mg (top layer) + Ga (adatom)", "surface": "GaN(10-10): the unreconstructed m-plane. It is clean.", "series": [{"series": "incorporation of an adatom, as the dopant changes (its sublattice: cation sites; crystal: GaN; face: (10-10); cover: none)", "what_changes": "the dopant", "here": "Mg"}, {"series": "incorporation of an adatom, as the crystal changes (dopant: Mg; its sublattice: cation sites; face: (10-10); cover: none)", "what_changes": "the crystal", "here": "GaN"}, {"series": "incorporation of an adatom, as the face changes (dopant: Mg; its sublattice: cation sites; crystal: GaN; cover: none)", "what_changes": "the face", "here": "(10-10)"}], "method": {"slab": "The slab has 6 atomic layers, and was built at the bulk's r²SCAN+rVV10 lattice constants. Its lowest two layers are held, as is the underside's ending of H. The top's reconstruction and cover were chosen, and weren't tested against others. For this record DFT relaxed all but the 48 held atoms of the slab's 113 (Ga₄₈MgN₄₈H₁₆), in a periodic cell of 12.71 by 10.35 Å at 90° (1.32 nm²) that is 22.5 Å high.", "dft": "Plane-wave PAW DFT in our DFT code, with a cutoff of 510 eV (around which the plane waves fade out), a 2×2 mesh of k-points shifted from Γ by 0.5 and 0.5 of a step, Gaussian smearing of 0.02 eV and a dipole correction. Structures were converged on r²SCAN+rVV10's own forces, to 0.03 eV/Å unless a doubt says otherwise, by our optimiser, in which a learned potential only chooses the next point. Each energy is then a single point with a search for lower electronic states, magnetic ones included. The values in HSE06-D3(BJ), rev-vdW-DF2, RPBE and ωB97M-V are such single points on r²SCAN+rVV10's structures, and not those methods' own minima or saddles. RPBE has no dispersion term, so can put a state that dispersion binds, as it does a large adsorbed molecule, far too high.", "search": "Where a state's sites or forms were searched, that was done with the potential PET-MAD (PET-MAD-S 1.6, learned from r²SCAN without spin), with D3(BJ) added. DFT relaxed the lowest few, and its lowest is given, passing over any that were seen to have split or swapped atoms. A lower form may exist."}, "known_errors": ["This sort of energy hasn't been checked against measurements.", "On our structures, mostly of non-metals, VASP's single points repeated 133 of r²SCAN+rVV10's barriers to 0.008 eV on average (1% of their mean size), and 159 reaction energies to 0.012 eV (1%). A finer k-mesh moved such values by under 0.01 eV on average (under 1%), and by 0.17 eV at most.", "Energies are electronic ones, extrapolated to no smearing, with no zero-point, thermal or entropy terms and no spin–orbit coupling. They hold for this slab and coverage, and the slab's size wasn't varied for this case."], "values": [{"quantity": "incorporation energy", "definition": "The change in energy as an adatom of Mg and one Ga atom of the top layer swap roles, which is negative where that is favoured. Each adatom is in the lowest place that was found near the site. No path between the two was calculated.", "eV": {"r²SCAN+rVV10": -0.97, "HSE06-D3(BJ)": -1.05, "rev-vdW-DF2": -0.99, "RPBE": -1.04, "ωB97M-V": -1.12}, "agreement": "The slab's 4 methods with dispersion agree on the sign, and span 0.15 eV, or 15% of r²SCAN+rVV10's value. RPBE, without dispersion, has the same sign as r²SCAN+rVV10."}], "notes": ["HSE06-D3(BJ)'s values are less sure, since the program warned of the state “Mg in the top layer, and the Ga atom that it displaced as an adatom nearby” (dispersion reference change)."], "states": {"about": "All of these are r²SCAN+rVV10's, unless a key names another method. An atom's number is its place in the cell, and a bonded neighbour is any atom within about 1.3 times the sum of the covalent radii, which at a saddle can be a mere contact. A slab's gap and edges are those of the whole thin slab at its k-points, surface states and underside included, so they aren't the material's own. Those points omit Γ, so they can overstate even the slab's gap, and serve only to compare states. The dipole is the whole cell's, and is positive where its positive end is on top.", "each": [{"state": "Mg as an adatom", "formula": "Ga₄₈MgN₄₈H₁₆", "forms_relaxed_by_dft": 3, "bonded_neighbours_Å": {"Mg113": "N14 2.02, Ga2 2.62, Ga18 3.05, Ga19 3.06", "Ga2": "N6 1.86, N22 2.05, N23 2.05, Mg113 2.62"}, "bader_charges_e": {"Mg113": 1.16, "Ga2": 0.77}, "gap_eV": {"r²SCAN+rVV10": 1.81, "HSE06-D3(BJ)": 2.36}, "band_edges_from_the_vacuum_eV": {"r²SCAN+rVV10": {"highest_filled": -4.6, "lowest_empty": -2.79}, "HSE06-D3(BJ)": {"highest_filled": -4.83, "lowest_empty": -2.46}}, "dipole_e_Å": 0.51, "positions_Å": "Ga2 4.76 2.67 14.08; N6 4.77 4.53 13.90; N14 4.77 -0.69 13.94; Ga18 3.15 -0.01 13.02; Ga19 6.38 -0.01 13.02; N22 3.20 1.92 12.99; N23 6.33 1.92 13.00; Mg113 4.76 0.51 15.56"}, {"state": "Mg in the top layer, and the Ga atom that it displaced as an adatom nearby", "formula": "Ga₄₈MgN₄₈H₁₆", "forms_relaxed_by_dft": 4, "bonded_neighbours_Å": {"Ga113": "N6 1.89, Ga27 3.08, Ga26 3.08", "Mg2": "N22 1.99, N23 1.99, N6 2.02"}, "bader_charges_e": {"Ga113": 0.59, "Mg2": 1.7}, "gap_eV": {"r²SCAN+rVV10": 2.29, "HSE06-D3(BJ)": 3.01}, "band_edges_from_the_vacuum_eV": {"r²SCAN+rVV10": {"highest_filled": -5.61, "lowest_empty": -3.32}, "HSE06-D3(BJ)": {"highest_filled": -5.97, "lowest_empty": -2.96}}, "dipole_e_Å": 0.38, "positions_Å": "Mg2 4.76 2.56 13.87; N6 4.77 4.58 14.02; N22 3.12 1.91 12.97; N23 6.41 1.91 12.97; Ga26 3.16 5.13 13.04; Ga27 6.37 5.13 13.04; Ga113 4.77 5.54 15.64"}]}, "run_times": ["relaxations with the learned potential PET-MAD and D3(BJ), 2 runs (113 atoms): 50 to 184 s each on 8 vCPUs (AMD EPYC, Intel Xeon).", "r²SCAN+rVV10 relaxation in our DFT code, with the learned potential PET-MAD choosing the steps, 9 runs (113 atoms): 51 to 462 s each on 16 vCPUs (AMD EPYC).", "r²SCAN+rVV10 single point in our DFT code, with a search for lower electronic states, 9 runs (113 atoms): 99 to 362 s each on 16 vCPUs (AMD EPYC, Intel Xeon).", "rev-vdW-DF2 single point in our DFT code, with a search for lower electronic states, 2 runs (113 atoms): 65 to 138 s each on 16 vCPUs (AMD EPYC, Intel Xeon).", "RPBE single point in our DFT code, with a search for lower electronic states, 2 runs (113 atoms): 57 to 131 s each on 16 vCPUs (AMD EPYC).", "HSE06-D3(BJ) single point in our DFT code, with a search for lower electronic states, 2 runs (113 atoms): 21 to 23 s each on one H200.", "ωB97M-V single point in our DFT code, with a search for lower electronic states, 2 runs (113 atoms): 51 to 52 s each on one H200."]}